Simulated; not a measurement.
{"property": "structure and energy of a dislocation's core", "host": "InP", "host_structure": "zinc-blende", "dislocation": "Lomer edge dislocation", "burgers_vector": "1/2⟨110⟩, 4.18 Å long", "line": "⟨110⟩", "glide_plane": "{001}", "series": "The Lomer edge dislocation by host and by form, and the dislocations of InP.", "cell": "A periodic cell of 280 atoms, 8.4 Å long along the line, has two straight dislocations of opposite sign. Each lies 12 Å from the nearest other, and the cell was strained to cancel its mean stress, except along the line. The two cores are chemically unlike, and can carry opposite charges, which shifts each one's electrostatic potential.", "method": "Plane-wave PAW DFT, at 0 K, with no vibrations or spin–orbit coupling. Every run has a cutoff of 330 eV (the middle of its fade, and below the program's default for many elements) and Gaussian smearing of 0.01 eV. r²SCAN relaxed the structures, at its own lattice. The values in HSE06 and a dielectric-dependent r²SCAN hybrid (10.3% exact exchange, which is 1/ε∞ in r²SCAN) are single points on those. Each supercell's energy follows the DFT code's search for lower electronic states, magnetic ones included. Forces are under 0.005 eV/Å on a 1×1×2 k-mesh that is shifted by a quarter step. The final energies and bands are on Γ-centred meshes, of 1×1×6 in r²SCAN, and 1×1×4 in HSE06 and the dielectric-dependent r²SCAN hybrid.", "search": "Classical potentials, fitted to other crystals of this sort or to this one, relaxed 2848 starts from elasticity, some after heating. DFT relaxed 3 of their low or well-known forms. The learned potential PET-MAD then relaxed 320 random leaps from the lowest, and DFT relaxed 2 of its other forms. Only neutral, stoichiometric cells of this period were tried.", "definition": "Energies are for each Å of one dislocation, as the mean of the two. The excess is over the same atoms in the perfect crystal, and depends on this cell. The core's energy is that less the array's anisotropic elastic energy, such that a lone dipole of width d along x has 2 E_core + 2 K ln(d/b). So it depends on the choice of b as the core's radius. The excess volume is the cell's over the crystal's for the same atoms, at the crystal's length along the line. It includes the change that would cancel the relaxation's leftover stress, by linear elasticity. Forms are compared by the core's energy, with r²SCAN's elastic energies in every method.", "known_errors": "This kind of calculation missed its check against measurements. Only 4 of 11 HSE06 level depths were within a factor of 1.5 (median error 61%), and those of partials in CdTe, ZnSe and GaN, which charge each other in these cells, were 680–850% too deep. r²SCAN matched 9 of 11 imaged forms, no better than guessing, missing AlN's edge and GaN's mixed core. Two spacings in CdTe were 1% and 11% too wide. Energies and bond lengths are unchecked. For the lowest forms of 12 partials and Lomer dislocations, a cell with 1.8 times the atoms changed the core's energy by 0.005 eV/Å (2%) on average, and the array's HSE06 gap by 0.05 eV (5%). Split and metallic cores can change several times as much. In 19 random cases, twice as many leaps from another seed found a lower form twice, by up to 0.015 eV/Å (4%), and once missed the first search's, by 0.07 eV/Å (12%). In 58 tests of r²SCAN, PBEsol and RPBE on small cells, these settings gave forces within 0.5% of those at 600 eV with the default cores.", "doubts": ["Some of these results are doubtful; see the notes after them."], "excess_energy_eV_per_ang": {"r²SCAN": 1.174, "HSE06": 1.201, "dielectric-dependent r²SCAN hybrid": 1.223}, "in_r²SCAN": {"core_energy_eV_per_ang": 0.637, "elastic_energy_eV_per_ang": 0.537, "prefactor_K_eV_per_ang": 0.45, "excess_volume_ang3_per_ang": 1.2, "crystal": {"lattice_ang": {"a": 5.907}, "stiffness_GPa": {"C11": 98, "C12": 53, "C44": 46}}}, "forms": {"energy_over_r²SCAN's_lowest_form_eV_per_ang": {"5/7 ring (rings as seen along the line)": {"r²SCAN": 0.0, "HSE06": 0.0, "dielectric-dependent r²SCAN hybrid": 0.0}, "In core: another bonding, which relaxed from the start '6/8 ring'; P core: 6/8 ring (rings as seen along the line)": {"r²SCAN": 0.393, "HSE06": 0.401, "dielectric-dependent r²SCAN hybrid": 0.408}}, "agreement": "No method puts another form more than 0.005 eV/Å below r²SCAN's lowest.", "caution": "Some of these results are doubtful; see the notes after them.", "notes_on_the_results": {"caution": ["The forms' two cores ended from 21 to 29 Å apart along x. The elastic term makes up for that only roughly: one 60° core of Si differed by 0.06 eV/Å (18%) between 17 and 21 Å."]}}, "Kohn_Sham_levels": {"about": "In eV above the perfect crystal's valence edge, as the potential at the atoms farthest from the cores places it, and at the mesh's k-points. They include the shifts from the array's strain. Where has_gap is false, bands overlap or are partly filled. bands has up to four filled and four empty ones that reach into the gap (in a magnetic cell each is one spin's), each as its lowest and highest level, its filling, and at its end nearest mid-gap its shares within 2.3 bonds of the In core and the P core (where an even spread gives 0.12).", "r²SCAN": {"crystal's_gap": 1.03, "highest_filled_level": 0.37, "lowest_empty_level": 0.83, "has_gap": true}, "HSE06": {"crystal's_gap": 1.36, "highest_filled_level": 0.4, "lowest_empty_level": 1.13, "has_gap": true, "bands": [[0.02, 0.16, 1.0, 0.2, 0.1], [0.02, 0.2, 1.0, 0.72, 0.02], [0.28, 0.29, 1.0, 0.05, 0.82], [0.29, 0.4, 1.0, 0.53, 0.03], [1.13, 1.94, 0.0, 0.24, 0.18]]}, "dielectric-dependent r²SCAN hybrid": {"crystal's_gap": 1.5, "highest_filled_level": 0.4, "lowest_empty_level": 1.25, "has_gap": true}}, "structure_in_r²SCAN": {"P core": {"in_8.35_ang_of_line": {"rings_of_3_4_5_or_7_atoms": {}}}}, "notes_on_the_results": {"doubts": ["So whatever happens over about 5 Å from a core may owe more to the cell than to a lone dislocation."]}, "run_times": ["r²SCAN relaxations of a clean dipole's atoms and cell, in the DFT code, 3 runs (280 atoms): 50 to 79 s each on one H200.", "r²SCAN single point of a clean dipole, with a search for lower electronic states, in the DFT code (280 atoms): 27 s on one H200.", "HSE06 single point of a clean dipole, with a search for lower electronic states, in the DFT code (280 atoms): 53 s on one H200.", "dielectric-dependent r²SCAN hybrid single point of a clean dipole, with a search for lower electronic states, in the DFT code (280 atoms): 62 s on one H100.", "a search for other forms of the cores, with the learned potential PET-MAD, 2 runs (280 atoms): 420 to 515 s each on 16 vCPUs (AMD EPYC, Intel Xeon).", "r²SCAN single point of the perfect supercell, with a search for lower electronic states, in the DFT code (280 atoms): 22 s on one H200.", "HSE06 single point of the perfect supercell, with a search for lower electronic states, in the DFT code (280 atoms): 33 s on one H200.", "dielectric-dependent r²SCAN hybrid single point of the perfect supercell, with a search for lower electronic states, in the DFT code (280 atoms): 43 s on one H100.", "r²SCAN relaxations of a clean dipole's atoms and cell, in the DFT code (280 atoms): 77 s on one H100."]}